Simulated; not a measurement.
{"formula": "RaSrP6", "space_group": "Cm", "property": "orbital make-up of the electronic states", "method": {"name": "r²SCAN, with Löwdin's projections of the states", "program": "our DFT code", "known_error": "In our tests on 61 crystals, our DFT code and VASP agreed within 0.05 eV on a centre and 1 point on a share nine times in ten, but another choice of orbitals often changes a share by 10 to 60% of itself, and typically moves a centre by 0.1 eV, or by 0.3 for an early metal's d and 0.7 for a metal's p."}, "notes": ["Our DFT code projects the states on free atoms' orbitals, made orthogonal by Löwdin's method, and our own script averages over energy, so counts and shares are approximate.", "A shell's centre is the mean energy of the middle 80% of its filled states, over all its element's atoms, and its marks are the means around their 10% and 90% points. Its count includes its share of the bonds, so a formally empty shell has one too.", "Energies are from the valence-band top, and states are counted down to −17 eV. A shell may have gaps between its marks, so its centre is a mean and needn't be a level. Weight in a distant band can pull a mark far out, and the centre too.", "The shares of the highest filled and the lowest empty state are means over any states that are degenerate with them. Those within 0.3 eV can differ, since a flatter band nearby can outweigh that state.", "The rest of the states lies in shells that aren't named, such as most elements' outer s, or in no orbital, as between the atoms. Most metals' empty p shells aren't projected on, so their neighbours' counts and shares take in part of that weight.", "The empty d shells of Ra and Sr are projected on for the shares, and not for the counts.", "The d shells of Ra and Sr are wide enough to take in part of the neighbours' states, so their weight in the filled states can be too high.", "The values leave out spin–orbit coupling.", "The remaining notes are on the crystal's structure and ground state.", "Nearly all the compounds of Ra from which the hull is built are copies of like elements' compounds, so a missing competing phase is likelier than usual."], "caution": "The crystal's structure or ground state is in some doubt; see the notes after the results.", "structure": {"cell": {"a": 9.65, "b": 7.433, "c": 5.941, "beta": 113.46}, "sites": [["Ra", "2a", 0, 0, 0], ["Sr", "2a", 0.323, 0, 0.6995], ["P", "2a", 0.6407, 0, 0.5357], ["P", "2a", 0.6811, 0, 0.1824], ["P", "4b", 0.0216, 0.2504, 0.5338], ["P", "4b", 0.304, 0.246, 0.1998]], "relaxed_in": "r²SCAN", "starting_structure": "a guess, made by putting other elements into another crystal's structure, with its cell estimated from like compounds, by learned potentials and a fit to DFT's volumes"}, "values": {"filled_shells": {"P 3p": {"electrons_per_atom": 3.8, "centre_eV": -4.18, "lower_mark_eV": -9.8, "upper_mark_eV": -1.5}}, "shares_within_0.3_eV_of_the_valence_band_top_percent": {"P 3p": 87, "Ra 6d": 3, "Sr 4d": 3, "the rest": 7}, "shares_within_0.3_eV_of_the_conduction_band_bottom_percent": {"P 3p": 43, "Ra 6d": 15, "Sr 4d": 13, "the rest": 29}, "shares_of_the_highest_filled_state_percent": {"P 3p": 89, "Ra 6d": 2, "Sr 4d": 1, "the rest": 8}, "shares_of_the_lowest_empty_state_percent": {"P 3p": 50, "Ra 6d": 12, "Sr 4d": 10, "the rest": 28}}, "ground_state": {"method": "r²SCAN", "program": "our DFT code", "energy_above_hull_meV_per_atom": 54, "magnetic_order": "none"}, "notes_on_the_results": {"notes": ["The remaining notes are on the crystal's structure and ground state.", "In r²SCAN, a gap as narrow as this crystal's is often half the real one, or less."]}, "run_times": {"this_property": ["Our DFT code, r²SCAN single point with density of states, 2 runs (8 atoms, 150 k-points, 10×10×10 k-mesh for the density of states): 46 to 48 s each on 16 vCPUs (Intel Xeon).", "Of these, the runs added for the analysis of the shells (methods run: r²SCAN) used 12 vCPU-minutes.", "Of these, the runs added for the analysis of the band edges (methods run: r²SCAN) used 13 vCPU-minutes.", "A calculation may also rest on runs that weren't added for it."]}}